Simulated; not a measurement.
{"property": "wetting of a surface by a metal: the energies of its first pseudomorphic layers", "metal": "Zr", "substrate": "Nb(100)", "series": ["Whole layers on Nb(100), by the metal", "Whole layers of Zr, by the substrate"], "slab": "The slab was cut from the bulk crystal, and its lowest 2 atoms are held. Its cell has 10 atoms.", "method": "Plane-wave PAW DFT, with a dipole correction, a 15×15 k-mesh and 0.15 eV of Gaussian smearing, from which the energies are extrapolated to none. r²SCAN+rVV10 (cutoff 450 eV) chose the structures. PBEsol (420 eV), rev-vdW-DF2 (420 eV) and RPBE (420 eV) relaxed those again wherever they give a value, with no wider search. Each of these has its own lattice constant. In the DFT code each final energy had a search for lower electronic states with collinear spins, which doesn't try every magnetic order. There is no spin–orbit, zero-point or thermal term, and no vibrations were calculated. The free atom is in each method's lowest state, which needn't be the real atom's.", "search": "Each layer has one atom in the face's smallest cell. It was relaxed from each deep hollow of the best stack so far. Each method then relaxed the best again from a shifted start with no symmetry, while the other places may be saddles. The buried layer began as the first, with its atom and the substrate's top one swapped. The face's smallest cell allows nothing with a longer period, such as a slightly denser or looser layer, a dislocation, a ripple, or an alloy or antiferromagnetic order within a layer, any of which could lie lower. The clean face is unreconstructed too, which favours wetting where the real one reconstructs.", "definitions": "A layer's energy is the best stack's with it less the best without it, for each atom, over the unstrained bulk metal. If the first is negative, a whole layer is lower than large islands on this bare surface, so the metal wets it in equilibrium. If it's positive, this pseudomorphic layer alone doesn't wet.", "known_errors": "This method missed our own mark against measurements. In r²SCAN+rVV10 the first layer's sign gave the observed growth in 29 of 35 pairs, and wrongly said 'wets' in 1 and 'does not wet' in 5, while guessing that metals alone are wetted gets 29. Most of the latter misses are cobalt's. Real growth needn't be in equilibrium, and no nitride or carbide was among those pairs. On twelve of their own faces, metals' layers, which should be zero, were within 0.04 eV of it (about 1% of their cohesive energies). The smallest cell can hold a layer that isn't stable. Growing a stack layer by layer can miss a lower one. ", "layers'_energies_over_the_bulk_metal_eV": {"layer 1": {"r²SCAN+rVV10": -0.69, "PBEsol": -0.71, "rev-vdW-DF2": -0.67, "RPBE": -0.6}, "layer 2": {"r²SCAN+rVV10": 0.22, "PBEsol": 0.2, "rev-vdW-DF2": 0.2, "RPBE": 0.22}, "layer 3": {"r²SCAN+rVV10": 0.03, "PBEsol": 0.02, "rev-vdW-DF2": 0.02, "RPBE": 0.03}}, "agreement_on_the_sign": {"layer 1": "all 4 methods agree", "layer 2": "all 4 methods agree", "layer 3": "too close to tell, as a value is within 0.04 eV of zero"}, "first_layer's_change_of_the_surface_energy_J_per_m2": {"r²SCAN+rVV10": -1.01, "PBEsol": -1.06, "rev-vdW-DF2": -1.0, "RPBE": -0.86}, "first_layer's_binding_against_free_atoms_eV": {"r²SCAN+rVV10": 6.64, "PBEsol": 7.49, "rev-vdW-DF2": 7.03, "RPBE": 6.26}, "first_layer_buried_under_the_substrate's_top_layer_over_lying_on_it_eV": {"r²SCAN+rVV10": 1.19, "PBEsol": 1.15, "rev-vdW-DF2": 1.09, "RPBE": 1.06}, "free_atom's_unpaired_electrons": {"r²SCAN+rVV10": 4.0, "PBEsol": 4.0, "rev-vdW-DF2": 2.0, "RPBE": 2.0}, "bulk_metal_cohesive_energy_eV": {"r²SCAN+rVV10": 5.96, "PBEsol": 6.79, "rev-vdW-DF2": 6.35, "RPBE": 5.66}, "in_r²SCAN+rVV10": {"surface_cell_ang": [[3.294, 0.0], [0.0, 3.294]], "bulk_metal": "hcp, with a = 3.234 Å and c = 5.139 Å", "principal_strains_of_the_layers_percent": {"against fcc (100) at the same volume per atom": [2.8, 2.8]}, "clean_slab": {"work_function_eV": 3.65}, "with 1 layer": {"neighbours_beneath_from_the_first_layer_up": ["4 Nb at 2.90 Å and 1 Nb at 3.32 Å, and straight above Nb at a depth of 3.32 Å"], "bader_charges_from_the_first_layer_up_e": [0.39], "Hirshfeld_moments_from_the_first_layer_up_muB": [0.0], "top_layer's_d_band_centre_within_-10_to_8_eV_of_the_Fermi_level_eV": 1.51, "work_function_eV": 3.5, "atoms_ang": ["Nb 0.000 0.000 2.000", "Nb 1.647 1.647 3.647", "Nb 0.000 0.000 5.246", "Nb 1.647 1.647 6.952", "Nb 0.000 0.000 8.577", "Nb 1.646 1.646 10.228", "Nb 0.000 0.000 11.880", "Nb 1.647 1.647 13.522", "Nb 0.000 0.000 15.204", "Nb 1.647 1.647 16.802", "Zr 3.293 3.293 18.526"]}, "with 2 layers": {"neighbours_beneath_from_the_first_layer_up": ["1 Nb at 3.00 Å, 3 Nb at 3.01 Å and 1 Nb at 3.46 Å, and straight above Nb at a depth of 3.46 Å", "4 Zr at 3.08 Å, and straight above Nb at a depth of 3.91 Å"], "bader_charges_from_the_first_layer_up_e": [0.55, -0.19], "Hirshfeld_moments_from_the_first_layer_up_muB": [0.01, 0.56], "top_layer's_d_band_centre_within_-10_to_8_eV_of_the_Fermi_level_eV": 1.49, "work_function_eV": 3.95, "atoms_ang": ["Nb 0.000 0.000 2.000", "Nb 1.647 1.647 3.647", "Nb 0.000 0.000 5.247", "Nb 1.647 1.647 6.948", "Nb 0.000 0.000 8.572", "Nb 1.646 1.646 10.228", "Nb -0.003 -0.003 11.869", "Nb 1.642 1.642 13.521", "Nb -0.009 -0.009 15.187", "Nb 1.634 1.634 16.747", "Zr 3.280 3.280 18.646", "Zr 4.927 4.927 20.656"]}, "with 3 layers": {"neighbours_beneath_from_the_first_layer_up": ["4 Nb at 2.98 Å and 1 Nb at 3.42 Å, and straight above Nb at a depth of 3.42 Å", "4 Zr at 3.19 Å, and straight above Nb at a depth of 4.05 Å", "4 Zr at 3.08 Å, and straight above Zr at a depth of 4.20 Å"], "Hirshfeld_moments_from_the_first_layer_up_muB": [0.04, 0.0, 0.57], "top_layer's_d_band_centre_within_-10_to_8_eV_of_the_Fermi_level_eV": 1.42, "work_function_eV": 4.02, "atoms_ang": ["Nb 0.000 0.000 2.000", "Nb 1.647 1.647 3.647", "Nb 0.000 0.000 5.248", "Nb 1.646 1.646 6.948", "Nb -0.001 -0.001 8.571", "Nb 1.646 1.646 10.227", "Nb -0.002 -0.002 11.869", "Nb 1.643 1.643 13.516", "Nb -0.006 -0.006 15.189", "Nb 1.639 1.639 16.746", "Zr 3.285 3.285 18.611", "Zr 4.932 4.932 20.795", "Zr 6.579 6.579 22.814"]}, "with the buried layer": {"top_atoms_ang": ["Nb 1.641 1.641 13.529", "Nb -0.009 -0.009 15.144", "Zr 1.638 1.638 16.974", "Nb 3.284 3.284 18.728"]}}, "run_times": ["r²SCAN+rVV10 relaxation of a bulk metal in the DFT code, 2 runs (1 to 2 atoms): 10 to 15 s each on 8 vCPUs (AMD EPYC).", "r²SCAN+rVV10 relaxation of a clean slab (10 atoms): 132 s on 16 vCPUs (AMD EPYC).", "r²SCAN+rVV10 relaxation of whole layers, with the search for lower states, in the DFT code, 4 runs (11 to 13 atoms): 337 to 1,133 s each on 8 vCPUs (AMD EPYC).", "r²SCAN+rVV10 relaxation of whole layers from a shifted start, with no symmetry, in the DFT code, 8 runs (11 to 13 atoms): 161 to 632 s each on 8 vCPUs (AMD EPYC).", "PBEsol relaxation of a bulk metal in the DFT code, 2 runs (1 to 2 atoms): 8 to 10 s each on 8 vCPUs (AMD EPYC).", "PBEsol relaxation of a clean slab (10 atoms): 10 s on 16 vCPUs (AMD EPYC).", "PBEsol relaxation of whole layers, with the search for lower states, in the DFT code, 4 runs (11 to 13 atoms): 116 to 513 s each on 8 vCPUs (AMD EPYC).", "PBEsol relaxation of whole layers from a shifted start, with no symmetry, in the DFT code, 4 runs (11 to 13 atoms): 96 to 612 s each on 8 vCPUs (AMD EPYC).", "rev-vdW-DF2 relaxation of a bulk metal in the DFT code, 2 runs (1 to 2 atoms): 9 to 14 s each on 8 vCPUs (AMD EPYC).", "rev-vdW-DF2 relaxation of a clean slab (10 atoms): 12 s on 16 vCPUs (AMD EPYC).", "rev-vdW-DF2 relaxation of whole layers, with the search for lower states, in the DFT code, 4 runs (11 to 13 atoms): 146 to 330 s each on 8 vCPUs (AMD EPYC).", "rev-vdW-DF2 relaxation of whole layers from a shifted start, with no symmetry, in the DFT code, 4 runs (11 to 13 atoms): 152 to 719 s each on 8 vCPUs (AMD EPYC, Intel Xeon).", "RPBE relaxation of a bulk metal in the DFT code, 2 runs (1 to 2 atoms): 8 to 9 s each on 8 vCPUs (AMD EPYC).", "RPBE relaxation of a clean slab (10 atoms): 11 s on 16 vCPUs (AMD EPYC).", "RPBE relaxation of whole layers, with the search for lower states, in the DFT code, 4 runs (11 to 13 atoms): 131 to 364 s each on 8 vCPUs (AMD EPYC).", "RPBE relaxation of whole layers from a shifted start, with no symmetry, in the DFT code, 4 runs (11 to 13 atoms): 115 to 389 s each on 8 vCPUs (AMD EPYC).", "r²SCAN+rVV10 single point of a clean slab, with the search for lower states, in the DFT code (10 atoms): 108 s on 16 vCPUs (AMD EPYC).", "r²SCAN+rVV10 states of a free atom in the DFT code (1 atoms): 291 s on 8 vCPUs (AMD EPYC).", "PBEsol single point of a clean slab, with the search for lower states, in the DFT code (10 atoms): 41 s on 16 vCPUs (AMD EPYC).", "PBEsol states of a free atom in the DFT code (1 atoms): 100 s on 8 vCPUs (AMD EPYC).", "rev-vdW-DF2 single point of a clean slab, with the search for lower states, in the DFT code (10 atoms): 47 s on 16 vCPUs (AMD EPYC).", "rev-vdW-DF2 states of a free atom in the DFT code (1 atoms): 60 s on 8 vCPUs (AMD EPYC).", "RPBE single point of a clean slab, with the search for lower states, in the DFT code (10 atoms): 49 s on 16 vCPUs (AMD EPYC).", "RPBE states of a free atom in the DFT code (1 atoms): 22 s on 8 vCPUs (AMD EPYC)."]}